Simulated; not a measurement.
{"formula": "Sc3Ru3AlGe2", "space_group": "P-62m", "property": "Bader charges", "method": {"name": "r²SCAN, with Bader's analysis of the density", "program": "our DFT code", "known_error": "In our tests on over 100 crystals, our DFT code's and VASP's mean charges of an element differed by 0.01 e in the median, and by about 0.3 e at most, in perchlorates, where our DFT code's match a calculation with all the electrons."}, "notes": ["A Bader charge is not an oxidation state: in a salt it's usually smaller, and in an alloy it also counts how the atoms share the space.", "Our own script averages the atoms' charges, and gives any maximum of the density on a bond between two like atoms of a non-metal or metalloid to those atoms.", "Electrons between the atoms, as in an electride, count as an atom's unless the density has a maximum there."], "values": {"mean_charges_e": {"Sc": 1.58, "Ru": -1.46, "Al": 1.69, "Ge": -1.02}, "mean_basin_volumes_Å3": {"Sc": 10.2, "Ru": 22.5, "Al": 6.3, "Ge": 19.9}}, "structure": {"cell": {"a": 7.021, "c": 3.381}, "sites": [["Sc", "3f", 0.3966, 0, 0], ["Ru", "3g", 0.7405, 0, 0.5], ["Al", "1a", 0, 0, 0], ["Ge", "2d", "1/3", "2/3", 0.5]], "relaxed_in": "r²SCAN", "starting_structure": "a guess, made by putting other elements into another crystal's structure, and relaxing or resizing it with learned potentials"}, "ground_state": {"method": "r²SCAN", "program": "our DFT code", "energy_above_hull_meV_per_atom": 0, "magnetic_order": "none"}, "run_times": {"this_property": ["Our DFT code, r²SCAN single point with Bader charges (9 atoms, 735 k-points): 39 s on 4 vCPUs (AMD EPYC)."]}}